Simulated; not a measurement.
{"series": "Thermal ALD on Ru(0001) from RuO4", "what_changes": "the co-reactant", "about": "These values are gathered from the members' own records, and the series may have further members that aren't given here. A pair of members is compared in the methods that have both. The methods disagree on it if two put it in opposite orders, each by more than any stated margin, and it's otherwise too close to tell if one is within that margin. Signs are counted likewise. A percentage is null where the mean size is within the margin. Agreement between methods doesn't show that they're right.", "quantities": [{"quantity": "the lowest temperature at which the film grows, limited or not, in K", "methods_and_checks": ["Our own mean-field simulations of thermal ALD on one face of the film, every 25 °C from 50 to 650 °C, with rate constants from plane-wave DFT: rev-vdW-DF2's structures and vibrations, and each functional's single points. Doses are 10 Pa of the precursor for 2 s and 100 Pa of each co-reactant for 10 s. optB88-vdW is close kin to rev-vdW-DF2, and RPBE has no dispersion, which can give a molecule a false barrier to landing. The model has only the film's own surface and buries free carbon only where a quantity says so, so it can miss the decomposition that ends a real window. It assumes that by-products never return, so that an uphill cycle can run, that a dose of Si or B limits itself, and that just one layer of a compound film can react in a cycle, and mixes freely. It also assumes that H and a co-reactant's own species don't crowd the precursor's, though in DFT's layers they do. Many windows rest on that, so a note gives rev-vdW-DF2's value with shared crowding where it differs. Each cycle has its own list of steps, whose choice can change a carbon-bearing precursor's growth hundreds of times, and decide whether there is any. A full layer can jam, since a step's products need their whole size in it, which can give a false lack of growth. Growth can be very sensitive to those sizes: making one residue 7% smaller cut one cycle's a hundredfold, and giving fragments that differ only in H their own sizes, in place of one, moved some onsets by over 200 K, in several functionals alike. Growth counts as the film's where it's near its composition, the precursor doesn't go on depositing with its residues, and no one foreign solid stays favoured, with over one atom a nm² of its foreign elements on the face, through all the doses (in unlimited growth, the precursor's) of the last cycle, or of most of the last ones where they swing. One usually is after some dose, so a real film may be impure. Growth doesn't count as self-limited where a longer dose of the precursor, or of a co-reactant with Al or Zn, was found to raise the deposit steeply, to several layers. All four functionals put every checked deposition from a halide, a carbonyl or RuO4 too far uphill, by about half of its enthalpy's mean size, so a lack of growth, or etching, may be false even where they agree. This model missed our pass mark against published processes (70% of each outcome right, and temperatures within 50 K, better than guessing their median and 75% in order). So did an earlier version, whose cases guided its changes. It ran at its own doses, on flat faces, and is fitted to no case, but wasn't built blind to any. Growth counted, self-limited or not, at any temperature that the paper tried, unless one foreign solid stayed favoured. The figures are rev-vdW-DF2's. Its new cases are too few for a pass. Of 6 processes that grew the metal, it grew it in 3, but all of those are just old cases with one more dose. In 6 that grew an oxide or a nitride, it grew no metal, but nothing else either. For 7 precursors, its temperatures of decomposition were a mean 219 K from the published ones (42% of the absolute temperature; +162 K with its sign), or 120 K (23%; +40 K) if their carbon can become graphite, against 85 K for guessing their median. Many of the published ones are only upper bounds, and one is disputed. On the old cases, which are no test of the changes, it grew the metal in 19 of the 24 that did (RPBE in 4, and rev-vdW-DF2 in 2 if every adsorbate crowds every other), and wrongly in 3 of the 11 that didn't. It was off by 78 K (16%; +58 K) in 18 lowest reported temperatures of growth, against 47 K for guessing, and by 267 K (50%; +255 K) in 8 of decomposition, or 126 K (24%; +37 K) with graphite, against 86 K. Temperatures outside 50 to 650 °C count as those ends, and without graphite 9 of the 15 precursors didn't decompose below 650 °C. Most of the processes that grew the metal burn the ligands of Ru, Rh or Ir, and none confirms the model's growth from a chloride, or of a silicide or an aluminide. The model also missed our pass mark on published processes for Co, Cu, Ni, Pt, W and four nitrides, with no silicide or aluminide among them. They were listed beforehand, but the model was then changed after runs on closely related cycles, and a few weren't calculated. In rev-vdW-DF2 it grew the metal in 13 of 15 that did (7 if every adsorbate crowds every other, and 4 in RPBE), though two of those were only a Cu precursor's own decomposition. The count stayed at 13 until more of nitrogen's steps were added, which made it 14, but that came after these results had been seen, so the gain is no test. It grew the metal in just 2 of 12 more that had been set aside as poorer tests. It grew a conducting nitride in 2 of 10 that did, and only from 450 °C. Of 28 that gave an oxide, another nitride or nothing, it wrongly grew the conductor in 11 (4 with that crowding), and nothing in 14. With O₂ or O₃ as the only co-reactant, all 12 processes of Co, Cu, Ni and W really gave oxides, but it gave the metal in 7. It was off by a mean 122 K (23% of the absolute temperature; +89 K with its sign) in 11 lowest reported temperatures of growth, most of all on the nitrides, against 79 K for guessing their median. In 11 temperatures of decomposition, many only bounds and none on Cu or Ni, it was off by 264 K (51%; +264 K), or 135 K (26%; +84 K) with graphite, against 66 K. Those figures count as 650 °C the 2 that didn't grow below that, and the 7 that didn't decompose (1 with graphite)."], "members": [{"member": "(CH3)2NNH2", "note": "None up to 923 K in r²SCAN+rVV10 and RPBE. With shared crowding, none. At 600 °C rev-vdW-DF2 favours solid RuO2 after RuO4, by 0.27 eV an atom; and C after (CH3)2NNH2, by 0.52 eV an atom. The model keeps such atoms on top, for another dose to remove, so a real film may be less pure, or that solid. RuO3 leaves as fast as its vapour pressure in the model allows at 425 to 650 °C in rev-vdW-DF2; 625 to 650 °C in r²SCAN+rVV10; 450 to 650 °C in optB88-vdW. That rate is an upper bound, and the pressure can be several powers of ten off, so any etching, onset or end of growth there is unsure. Up to 400 °C the film is etched as RuO3 in only some functionals (375 to 400 °C in RPBE), so that may be their error. At 375 °C that gas's vapour pressure is about 1e-7 Pa in rev-vdW-DF2, 1e-12 Pa in r²SCAN+rVV10, 1e-7 Pa in optB88-vdW and 1e4 Pa in RPBE.", "rev-vdW-DF2": 873.0, "optB88-vdW": 873.0}, {"member": "(CH3)3CNH2", "note": "None up to 923 K in rev-vdW-DF2, r²SCAN+rVV10, optB88-vdW and RPBE. RuO3 leaves as fast as its vapour pressure in the model allows at 425 to 650 °C in rev-vdW-DF2; 625 to 650 °C in r²SCAN+rVV10; 450 to 650 °C in optB88-vdW. That rate is an upper bound, and the pressure can be several powers of ten off, so any etching, onset or end of growth there is unsure. Up to 400 °C the film is etched as RuO3 in only some functionals (375 to 400 °C in RPBE), so that may be their error. At 375 °C that gas's vapour pressure is about 1e-7 Pa in rev-vdW-DF2, 1e-12 Pa in r²SCAN+rVV10, 1e-7 Pa in optB88-vdW and 1e4 Pa in RPBE."}, {"member": "CH3CH(CH3)OH", "note": "None up to 923 K in rev-vdW-DF2, r²SCAN+rVV10, optB88-vdW and RPBE. RuO3 leaves as fast as its vapour pressure in the model allows at 425 to 650 °C in rev-vdW-DF2; 625 to 650 °C in r²SCAN+rVV10; 450 to 650 °C in optB88-vdW. That rate is an upper bound, and the pressure can be several powers of ten off, so any etching, onset or end of growth there is unsure. Up to 400 °C the film is etched as RuO3 in only some functionals (375 to 400 °C in RPBE), so that may be their error. At 375 °C that gas's vapour pressure is about 1e-7 Pa in rev-vdW-DF2, 1e-12 Pa in r²SCAN+rVV10, 1e-7 Pa in optB88-vdW and 1e4 Pa in RPBE."}, {"member": "CH3CH2I and then H2", "note": "With shared crowding, 523 K. The cycles already deposit from 423 K in optB88-vdW (solid RuO2), and only the favouring of that solid keeps this from counting. How much of it would form wasn't calculated. At 275 °C rev-vdW-DF2 favours solid RuO2 after RuO4, by 0.18 eV an atom; and RuO2 after CH3CH2I, by 0.15 eV an atom. The model keeps such atoms on top, for another dose to remove, so a real film may be less pure, or that solid. RuO3 leaves as fast as its vapour pressure in the model allows at 425 to 650 °C in rev-vdW-DF2; 625 to 650 °C in r²SCAN+rVV10; 450 to 650 °C in optB88-vdW. That rate is an upper bound, and the pressure can be several powers of ten off, so any etching, onset or end of growth there is unsure.", "rev-vdW-DF2": 423.0, "r²SCAN+rVV10": 373.0, "optB88-vdW": 448.0, "RPBE": 448.0}, {"member": "CH3CH2OH", "note": "None up to 923 K in rev-vdW-DF2, r²SCAN+rVV10, optB88-vdW and RPBE. With shared crowding, 848 K. RuO3 leaves as fast as its vapour pressure in the model allows at 425 to 650 °C in rev-vdW-DF2; 625 to 650 °C in r²SCAN+rVV10; 450 to 650 °C in optB88-vdW. That rate is an upper bound, and the pressure can be several powers of ten off, so any etching, onset or end of growth there is unsure. Up to 400 °C the film is etched as RuO3 in only some functionals (375 to 400 °C in RPBE), so that may be their error. At 375 °C that gas's vapour pressure is about 1e-7 Pa in rev-vdW-DF2, 1e-12 Pa in r²SCAN+rVV10, 1e-7 Pa in optB88-vdW and 1e4 Pa in RPBE."}, {"member": "CH3OH", "note": "None up to 923 K in r²SCAN+rVV10 and RPBE. The cycles already deposit from 773 K in optB88-vdW (solid RuO2), and only the favouring of that solid keeps this from counting. How much of it would form wasn't calculated. At 525 °C rev-vdW-DF2 favours solid RuO2 after RuO4, by 0.29 eV an atom. The model keeps such atoms on top, for another dose to remove, so a real film may be less pure, or that solid. RuO3 leaves as fast as its vapour pressure in the model allows at 425 to 650 °C in rev-vdW-DF2; 625 to 650 °C in r²SCAN+rVV10; 450 to 650 °C in optB88-vdW. That rate is an upper bound, and the pressure can be several powers of ten off, so any etching, onset or end of growth there is unsure. Up to 400 °C the film is etched as RuO3 in only some functionals (375 to 400 °C in RPBE), so that may be their error. At 375 °C that gas's vapour pressure is about 1e-7 Pa in rev-vdW-DF2, 1e-12 Pa in r²SCAN+rVV10, 1e-7 Pa in optB88-vdW and 1e4 Pa in RPBE.", "rev-vdW-DF2": 798.0, "optB88-vdW": 798.0}, {"member": "CO", "note": "Perhaps lower in rev-vdW-DF2, r²SCAN+rVV10, optB88-vdW and RPBE. At 225 °C rev-vdW-DF2 favours solid RuO2 after RuO4, by 0.16 eV an atom. The model keeps such atoms on top, for another dose to remove, so a real film may be less pure, or that solid. RuO3 leaves as fast as its vapour pressure in the model allows at 425 to 650 °C in rev-vdW-DF2; 625 to 650 °C in r²SCAN+rVV10; 450 to 650 °C in optB88-vdW. That rate is an upper bound, and the pressure can be several powers of ten off, so any etching, onset or end of growth there is unsure. At 50 to 75 °C in r²SCAN+rVV10 the cycles don't settle, but swing, and their mean is given. Such swings need the model's uniform layer, and may not be real.", "rev-vdW-DF2": 323.0, "r²SCAN+rVV10": 323.0, "optB88-vdW": 323.0, "RPBE": 323.0}, {"member": "H2", "note": "With shared crowding, 523 K. The cycles already deposit from 423 K in optB88-vdW (solid RuO2), and only the favouring of that solid keeps this from counting. How much of it would form wasn't calculated. At 275 °C rev-vdW-DF2 favours solid RuO2 after RuO4, by 0.18 eV an atom. The model keeps such atoms on top, for another dose to remove, so a real film may be less pure, or that solid. RuO3 leaves as fast as its vapour pressure in the model allows at 425 to 650 °C in rev-vdW-DF2; 625 to 650 °C in r²SCAN+rVV10; 450 to 650 °C in optB88-vdW. That rate is an upper bound, and the pressure can be several powers of ten off, so any etching, onset or end of growth there is unsure.", "rev-vdW-DF2": 423.0, "r²SCAN+rVV10": 373.0, "optB88-vdW": 448.0, "RPBE": 448.0}, {"member": "HCHO", "note": "None up to 923 K in RPBE. With shared crowding, 798 K. The cycles already deposit from 348 K in rev-vdW-DF2 (solid RuO2) and 373 K in optB88-vdW (solid RuO2), and only the favouring of that solid keeps this from counting. How much of it would form wasn't calculated. At 250 °C rev-vdW-DF2 favours solid RuO2 after RuO4, by 0.17 eV an atom. The model keeps such atoms on top, for another dose to remove, so a real film may be less pure, or that solid. RuO3 leaves as fast as its vapour pressure in the model allows at 425 to 650 °C in rev-vdW-DF2; 625 to 650 °C in r²SCAN+rVV10; 450 to 650 °C in optB88-vdW. That rate is an upper bound, and the pressure can be several powers of ten off, so any etching, onset or end of growth there is unsure. Up to 400 °C the film is etched as RuO3 in only some functionals (375 to 400 °C in RPBE), so that may be their error. At 375 °C that gas's vapour pressure is about 1e-7 Pa in rev-vdW-DF2, 1e-12 Pa in r²SCAN+rVV10, 1e-7 Pa in optB88-vdW and 1e4 Pa in RPBE.", "rev-vdW-DF2": 373.0, "r²SCAN+rVV10": 423.0, "optB88-vdW": 398.0}, {"member": "HCOOH", "note": "None up to 923 K in RPBE. At 325 °C rev-vdW-DF2 favours solid RuO2 after RuO4, by 0.19 eV an atom. The model keeps such atoms on top, for another dose to remove, so a real film may be less pure, or that solid. RuO3 leaves as fast as its vapour pressure in the model allows at 425 to 650 °C in rev-vdW-DF2; 625 to 650 °C in r²SCAN+rVV10; 450 to 650 °C in optB88-vdW. That rate is an upper bound, and the pressure can be several powers of ten off, so any etching, onset or end of growth there is unsure. Up to 400 °C the film is etched as RuO3 in only some functionals (375 to 400 °C in RPBE), so that may be their error. At 375 °C that gas's vapour pressure is about 1e-7 Pa in rev-vdW-DF2, 1e-12 Pa in r²SCAN+rVV10, 1e-7 Pa in optB88-vdW and 1e4 Pa in RPBE.", "rev-vdW-DF2": 498.0, "r²SCAN+rVV10": 573.0, "optB88-vdW": 448.0}, {"member": "HI and then H2", "note": "With shared crowding, 448 K. The cycles already deposit from 373 K in optB88-vdW (solid RuO2), and only the favouring of that solid keeps this from counting. How much of it would form wasn't calculated. At 275 °C rev-vdW-DF2 favours solid RuO2 after RuO4, by 0.18 eV an atom. The model keeps such atoms on top, for another dose to remove, so a real film may be less pure, or that solid. RuO3 leaves as fast as its vapour pressure in the model allows at 425 to 650 °C in rev-vdW-DF2; 625 to 650 °C in r²SCAN+rVV10; 450 to 650 °C in optB88-vdW. That rate is an upper bound, and the pressure can be several powers of ten off, so any etching, onset or end of growth there is unsure.", "rev-vdW-DF2": 398.0, "r²SCAN+rVV10": 373.0, "optB88-vdW": 398.0, "RPBE": 423.0}, {"member": "N2H4", "note": "None up to 923 K in RPBE. With shared crowding, 598 K. The cycles already deposit from 448 K in optB88-vdW (solid RuO2), and only the favouring of that solid keeps this from counting. How much of it would form wasn't calculated. At 275 °C rev-vdW-DF2 favours solid RuO2 after RuO4, by 0.18 eV an atom. The model keeps such atoms on top, for another dose to remove, so a real film may be less pure, or that solid. RuO3 leaves as fast as its vapour pressure in the model allows at 425 to 650 °C in rev-vdW-DF2; 625 to 650 °C in r²SCAN+rVV10; 450 to 650 °C in optB88-vdW. That rate is an upper bound, and the pressure can be several powers of ten off, so any etching, onset or end of growth there is unsure. Up to 400 °C the film is etched as RuO3 in only some functionals (375 to 400 °C in RPBE), so that may be their error. At 375 °C that gas's vapour pressure is about 1e-7 Pa in rev-vdW-DF2, 1e-12 Pa in r²SCAN+rVV10, 1e-7 Pa in optB88-vdW and 1e4 Pa in RPBE.", "rev-vdW-DF2": 423.0, "r²SCAN+rVV10": 473.0, "optB88-vdW": 473.0}, {"member": "NH3", "note": "None up to 923 K in RPBE. With shared crowding, 823 K. The cycles already deposit from 648 K in r²SCAN+rVV10 (solid RuO2) and 623 K in optB88-vdW (solid RuO2), and only the favouring of that solid keeps this from counting. How much of it would form wasn't calculated. At 375 °C rev-vdW-DF2 favours solid RuO2 after RuO4, by 0.19 eV an atom. The model keeps such atoms on top, for another dose to remove, so a real film may be less pure, or that solid. RuO3 leaves as fast as its vapour pressure in the model allows at 425 to 650 °C in rev-vdW-DF2; 625 to 650 °C in r²SCAN+rVV10; 450 to 650 °C in optB88-vdW. That rate is an upper bound, and the pressure can be several powers of ten off, so any etching, onset or end of growth there is unsure. Up to 400 °C the film is etched as RuO3 in only some functionals (375 to 400 °C in RPBE), so that may be their error. At 375 °C that gas's vapour pressure is about 1e-7 Pa in rev-vdW-DF2, 1e-12 Pa in r²SCAN+rVV10, 1e-7 Pa in optB88-vdW and 1e4 Pa in RPBE.", "rev-vdW-DF2": 623.0, "r²SCAN+rVV10": 698.0, "optB88-vdW": 673.0}, {"member": "NH3 and then H2", "note": "With shared crowding, 523 K. The cycles already deposit from 423 K in optB88-vdW (solid RuO2), and only the favouring of that solid keeps this from counting. How much of it would form wasn't calculated. At 275 °C rev-vdW-DF2 favours solid RuO2 after RuO4, by 0.18 eV an atom; and RuO2 after NH3, by 0.03 eV an atom. The model keeps such atoms on top, for another dose to remove, so a real film may be less pure, or that solid. RuO3 leaves as fast as its vapour pressure in the model allows at 425 to 650 °C in rev-vdW-DF2; 625 to 650 °C in r²SCAN+rVV10; 450 to 650 °C in optB88-vdW. That rate is an upper bound, and the pressure can be several powers of ten off, so any etching, onset or end of growth there is unsure.", "rev-vdW-DF2": 423.0, "r²SCAN+rVV10": 373.0, "optB88-vdW": 448.0, "RPBE": 448.0}, {"member": "Si2H6", "note": "None up to 923 K in rev-vdW-DF2, r²SCAN+rVV10, optB88-vdW and RPBE. The cycles already deposit from 873 K in rev-vdW-DF2 (solid SiO2), and only the favouring of that solid keeps this from counting. How much of it would form wasn't calculated. RuO3 or SiO leaves as fast as its vapour pressure in the model allows at 425 to 650 °C in rev-vdW-DF2; 625 to 650 °C in r²SCAN+rVV10; 450 to 650 °C in optB88-vdW; 425 to 550 °C in RPBE. That rate is an upper bound, and the pressure can be several powers of ten off, so any etching, onset or end of growth there is unsure. Up to 400 °C the film is etched as RuO3 in only some functionals (375 to 400 °C in RPBE), so that may be their error. At 375 °C that gas's vapour pressure is about 1e-7 Pa in rev-vdW-DF2, 1e-12 Pa in r²SCAN+rVV10, 1e-7 Pa in optB88-vdW and 1e4 Pa in RPBE."}, {"member": "SiH(CH3)3", "note": "None up to 923 K in rev-vdW-DF2, r²SCAN+rVV10, optB88-vdW and RPBE. The cycles already deposit from 848 K in rev-vdW-DF2 (solid SiO2) and 848 K in optB88-vdW (solid SiO2), and only the favouring of that solid keeps this from counting. How much of it would form wasn't calculated. RuO3 or SiO leaves as fast as its vapour pressure in the model allows at 425 to 650 °C in rev-vdW-DF2; 625 to 650 °C in r²SCAN+rVV10; 450 to 650 °C in optB88-vdW; 425 to 550 °C in RPBE. That rate is an upper bound, and the pressure can be several powers of ten off, so any etching, onset or end of growth there is unsure. Up to 400 °C the film is etched as RuO3 in only some functionals (375 to 400 °C in RPBE), so that may be their error. At 375 °C that gas's vapour pressure is about 1e-7 Pa in rev-vdW-DF2, 1e-12 Pa in r²SCAN+rVV10, 1e-7 Pa in optB88-vdW and 1e4 Pa in RPBE."}, {"member": "SiH4", "note": "None up to 923 K in rev-vdW-DF2, r²SCAN+rVV10, optB88-vdW and RPBE. The cycles already deposit from 873 K in rev-vdW-DF2 (solid SiO2), and only the favouring of that solid keeps this from counting. How much of it would form wasn't calculated. RuO3 or SiO leaves as fast as its vapour pressure in the model allows at 425 to 650 °C in rev-vdW-DF2; 625 to 650 °C in r²SCAN+rVV10; 450 to 650 °C in optB88-vdW; 425 to 550 °C in RPBE. That rate is an upper bound, and the pressure can be several powers of ten off, so any etching, onset or end of growth there is unsure. Up to 400 °C the film is etched as RuO3 in only some functionals (375 to 400 °C in RPBE), so that may be their error. At 375 °C that gas's vapour pressure is about 1e-7 Pa in rev-vdW-DF2, 1e-12 Pa in r²SCAN+rVV10, 1e-7 Pa in optB88-vdW and 1e4 Pa in RPBE."}, {"member": "chd", "note": "None up to 923 K in RPBE. With shared crowding, 898 K. At 550 °C rev-vdW-DF2 favours solid RuO2 after RuO4, by 0.29 eV an atom. The model keeps such atoms on top, for another dose to remove, so a real film may be less pure, or that solid. RuO3 leaves as fast as its vapour pressure in the model allows at 425 to 600 °C in rev-vdW-DF2; 625 °C in r²SCAN+rVV10; 450 to 650 °C in optB88-vdW. That rate is an upper bound, and the pressure can be several powers of ten off, so any etching, onset or end of growth there is unsure. Growth counts as self-limited at 625 °C in r²SCAN+rVV10, though it's unlimited at a lower temperature. Only thresholds tell the two apart, so it may still rise in step with the dose. Up to 400 °C the film is etched as RuO3 in only some functionals (375 to 400 °C in RPBE), so that may be their error. At 375 °C that gas's vapour pressure is about 1e-7 Pa in rev-vdW-DF2, 1e-12 Pa in r²SCAN+rVV10, 1e-7 Pa in optB88-vdW and 1e4 Pa in RPBE.", "rev-vdW-DF2": 823.0, "r²SCAN+rVV10": 898.0, "optB88-vdW": 873.0}], "agreement": {"margin": 25.0, "all methods but RPBE": {"on_each_member's_sign": {"agree": 12, "disagree": 0}, "on_each_pair's_order": {"agree": 46, "disagree": 3, "too_close_to_tell": 17}}, "all methods": {"on_each_member's_sign": {"agree": 12, "disagree": 0}, "on_each_pair's_order": {"agree": 46, "disagree": 3, "too_close_to_tell": 17}}, "optB88-vdW against rev-vdW-DF2": {"on_each_member's_sign": {"agree": 12, "disagree": 0}, "on_each_pair's_order": {"agree": 49, "disagree": 0, "too_close_to_tell": 17}, "mean_difference": 16.7, "mean_absolute_difference_as_percent_of_the_mean_size": 4.7, "mean_absolute_difference_in_changes_between_members_as_percent_of_their_mean_size": 14.9}, "r²SCAN+rVV10 against rev-vdW-DF2": {"on_each_member's_sign": {"agree": 10, "disagree": 0}, "on_each_pair's_order": {"agree": 31, "disagree": 3, "too_close_to_tell": 11}, "mean_difference": 15.0, "mean_absolute_difference_as_percent_of_the_mean_size": 10.6, "mean_absolute_difference_in_changes_between_members_as_percent_of_their_mean_size": 43.0}, "RPBE against rev-vdW-DF2": {"on_each_member's_sign": {"agree": 5, "disagree": 0}, "on_each_pair's_order": {"agree": 4, "disagree": 0, "too_close_to_tell": 6}, "mean_difference": 20.0, "mean_absolute_difference_as_percent_of_the_mean_size": 5.0, "mean_absolute_difference_in_changes_between_members_as_percent_of_their_mean_size": 22.2}}}, {"quantity": "the width of the film's window of self-limited growth up to 400 °C, in K (25 for each temperature in it)", "methods_and_checks": ["Our own mean-field simulations of thermal ALD on one face of the film, every 25 °C from 50 to 650 °C, with rate constants from plane-wave DFT: rev-vdW-DF2's structures and vibrations, and each functional's single points. Doses are 10 Pa of the precursor for 2 s and 100 Pa of each co-reactant for 10 s. optB88-vdW is close kin to rev-vdW-DF2, and RPBE has no dispersion, which can give a molecule a false barrier to landing. The model has only the film's own surface and buries free carbon only where a quantity says so, so it can miss the decomposition that ends a real window. It assumes that by-products never return, so that an uphill cycle can run, that a dose of Si or B limits itself, and that just one layer of a compound film can react in a cycle, and mixes freely. It also assumes that H and a co-reactant's own species don't crowd the precursor's, though in DFT's layers they do. Many windows rest on that, so a note gives rev-vdW-DF2's value with shared crowding where it differs. Each cycle has its own list of steps, whose choice can change a carbon-bearing precursor's growth hundreds of times, and decide whether there is any. A full layer can jam, since a step's products need their whole size in it, which can give a false lack of growth. Growth can be very sensitive to those sizes: making one residue 7% smaller cut one cycle's a hundredfold, and giving fragments that differ only in H their own sizes, in place of one, moved some onsets by over 200 K, in several functionals alike. Growth counts as the film's where it's near its composition, the precursor doesn't go on depositing with its residues, and no one foreign solid stays favoured, with over one atom a nm² of its foreign elements on the face, through all the doses (in unlimited growth, the precursor's) of the last cycle, or of most of the last ones where they swing. One usually is after some dose, so a real film may be impure. Growth doesn't count as self-limited where a longer dose of the precursor, or of a co-reactant with Al or Zn, was found to raise the deposit steeply, to several layers. All four functionals put every checked deposition from a halide, a carbonyl or RuO4 too far uphill, by about half of its enthalpy's mean size, so a lack of growth, or etching, may be false even where they agree. This model missed our pass mark against published processes (70% of each outcome right, and temperatures within 50 K, better than guessing their median and 75% in order). So did an earlier version, whose cases guided its changes. It ran at its own doses, on flat faces, and is fitted to no case, but wasn't built blind to any. Growth counted, self-limited or not, at any temperature that the paper tried, unless one foreign solid stayed favoured. The figures are rev-vdW-DF2's. Its new cases are too few for a pass. Of 6 processes that grew the metal, it grew it in 3, but all of those are just old cases with one more dose. In 6 that grew an oxide or a nitride, it grew no metal, but nothing else either. For 7 precursors, its temperatures of decomposition were a mean 219 K from the published ones (42% of the absolute temperature; +162 K with its sign), or 120 K (23%; +40 K) if their carbon can become graphite, against 85 K for guessing their median. Many of the published ones are only upper bounds, and one is disputed. On the old cases, which are no test of the changes, it grew the metal in 19 of the 24 that did (RPBE in 4, and rev-vdW-DF2 in 2 if every adsorbate crowds every other), and wrongly in 3 of the 11 that didn't. It was off by 78 K (16%; +58 K) in 18 lowest reported temperatures of growth, against 47 K for guessing, and by 267 K (50%; +255 K) in 8 of decomposition, or 126 K (24%; +37 K) with graphite, against 86 K. Temperatures outside 50 to 650 °C count as those ends, and without graphite 9 of the 15 precursors didn't decompose below 650 °C. Most of the processes that grew the metal burn the ligands of Ru, Rh or Ir, and none confirms the model's growth from a chloride, or of a silicide or an aluminide. The model also missed our pass mark on published processes for Co, Cu, Ni, Pt, W and four nitrides, with no silicide or aluminide among them. They were listed beforehand, but the model was then changed after runs on closely related cycles, and a few weren't calculated. In rev-vdW-DF2 it grew the metal in 13 of 15 that did (7 if every adsorbate crowds every other, and 4 in RPBE), though two of those were only a Cu precursor's own decomposition. The count stayed at 13 until more of nitrogen's steps were added, which made it 14, but that came after these results had been seen, so the gain is no test. It grew the metal in just 2 of 12 more that had been set aside as poorer tests. It grew a conducting nitride in 2 of 10 that did, and only from 450 °C. Of 28 that gave an oxide, another nitride or nothing, it wrongly grew the conductor in 11 (4 with that crowding), and nothing in 14. With O₂ or O₃ as the only co-reactant, all 12 processes of Co, Cu, Ni and W really gave oxides, but it gave the metal in 7. It was off by a mean 122 K (23% of the absolute temperature; +89 K with its sign) in 11 lowest reported temperatures of growth, most of all on the nitrides, against 79 K for guessing their median. In 11 temperatures of decomposition, many only bounds and none on Cu or Ni, it was off by 264 K (51%; +264 K), or 135 K (26%; +84 K) with graphite, against 66 K. Those figures count as 650 °C the 2 that didn't grow below that, and the 7 that didn't decompose (1 with graphite)."], "members": [{"member": "(CH3)2NNH2", "note": "RuO3 leaves as fast as its vapour pressure in the model allows at 425 to 650 °C in rev-vdW-DF2; 625 to 650 °C in r²SCAN+rVV10; 450 to 650 °C in optB88-vdW. That rate is an upper bound, and the pressure can be several powers of ten off, so any etching, onset or end of growth there is unsure. Up to 400 °C the film is etched as RuO3 in only some functionals (375 to 400 °C in RPBE), so that may be their error. At 375 °C that gas's vapour pressure is about 1e-7 Pa in rev-vdW-DF2, 1e-12 Pa in r²SCAN+rVV10, 1e-7 Pa in optB88-vdW and 1e4 Pa in RPBE.", "rev-vdW-DF2": 0.0, "r²SCAN+rVV10": 0.0, "optB88-vdW": 0.0, "RPBE": 0.0}, {"member": "(CH3)3CNH2", "note": "RuO3 leaves as fast as its vapour pressure in the model allows at 425 to 650 °C in rev-vdW-DF2; 625 to 650 °C in r²SCAN+rVV10; 450 to 650 °C in optB88-vdW. That rate is an upper bound, and the pressure can be several powers of ten off, so any etching, onset or end of growth there is unsure. Up to 400 °C the film is etched as RuO3 in only some functionals (375 to 400 °C in RPBE), so that may be their error. At 375 °C that gas's vapour pressure is about 1e-7 Pa in rev-vdW-DF2, 1e-12 Pa in r²SCAN+rVV10, 1e-7 Pa in optB88-vdW and 1e4 Pa in RPBE.", "rev-vdW-DF2": 0.0, "r²SCAN+rVV10": 0.0, "optB88-vdW": 0.0, "RPBE": 0.0}, {"member": "CH3CH(CH3)OH", "note": "RuO3 leaves as fast as its vapour pressure in the model allows at 425 to 650 °C in rev-vdW-DF2; 625 to 650 °C in r²SCAN+rVV10; 450 to 650 °C in optB88-vdW. That rate is an upper bound, and the pressure can be several powers of ten off, so any etching, onset or end of growth there is unsure. Up to 400 °C the film is etched as RuO3 in only some functionals (375 to 400 °C in RPBE), so that may be their error. At 375 °C that gas's vapour pressure is about 1e-7 Pa in rev-vdW-DF2, 1e-12 Pa in r²SCAN+rVV10, 1e-7 Pa in optB88-vdW and 1e4 Pa in RPBE.", "rev-vdW-DF2": 0.0, "r²SCAN+rVV10": 0.0, "optB88-vdW": 0.0, "RPBE": 0.0}, {"member": "CH3CH2I and then H2", "note": "With shared crowding, 175 K. At 275 °C rev-vdW-DF2 favours solid RuO2 after RuO4, by 0.18 eV an atom; and RuO2 after CH3CH2I, by 0.15 eV an atom. The model keeps such atoms on top, for another dose to remove, so a real film may be less pure, or that solid. RuO3 leaves as fast as its vapour pressure in the model allows at 425 to 650 °C in rev-vdW-DF2; 625 to 650 °C in r²SCAN+rVV10; 450 to 650 °C in optB88-vdW. That rate is an upper bound, and the pressure can be several powers of ten off, so any etching, onset or end of growth there is unsure.", "rev-vdW-DF2": 275.0, "r²SCAN+rVV10": 325.0, "optB88-vdW": 250.0, "RPBE": 225.0}, {"member": "CH3CH2OH", "note": "RuO3 leaves as fast as its vapour pressure in the model allows at 425 to 650 °C in rev-vdW-DF2; 625 to 650 °C in r²SCAN+rVV10; 450 to 650 °C in optB88-vdW. That rate is an upper bound, and the pressure can be several powers of ten off, so any etching, onset or end of growth there is unsure. Up to 400 °C the film is etched as RuO3 in only some functionals (375 to 400 °C in RPBE), so that may be their error. At 375 °C that gas's vapour pressure is about 1e-7 Pa in rev-vdW-DF2, 1e-12 Pa in r²SCAN+rVV10, 1e-7 Pa in optB88-vdW and 1e4 Pa in RPBE.", "rev-vdW-DF2": 0.0, "r²SCAN+rVV10": 0.0, "optB88-vdW": 0.0, "RPBE": 0.0}, {"member": "CH3OH", "note": "RuO3 leaves as fast as its vapour pressure in the model allows at 425 to 650 °C in rev-vdW-DF2; 625 to 650 °C in r²SCAN+rVV10; 450 to 650 °C in optB88-vdW. That rate is an upper bound, and the pressure can be several powers of ten off, so any etching, onset or end of growth there is unsure. Up to 400 °C the film is etched as RuO3 in only some functionals (375 to 400 °C in RPBE), so that may be their error. At 375 °C that gas's vapour pressure is about 1e-7 Pa in rev-vdW-DF2, 1e-12 Pa in r²SCAN+rVV10, 1e-7 Pa in optB88-vdW and 1e4 Pa in RPBE.", "rev-vdW-DF2": 0.0, "r²SCAN+rVV10": 0.0, "optB88-vdW": 0.0, "RPBE": 0.0}, {"member": "CO", "note": "At 225 °C rev-vdW-DF2 favours solid RuO2 after RuO4, by 0.16 eV an atom. The model keeps such atoms on top, for another dose to remove, so a real film may be less pure, or that solid. RuO3 leaves as fast as its vapour pressure in the model allows at 425 to 650 °C in rev-vdW-DF2; 625 to 650 °C in r²SCAN+rVV10; 450 to 650 °C in optB88-vdW. That rate is an upper bound, and the pressure can be several powers of ten off, so any etching, onset or end of growth there is unsure. At 50 to 75 °C in r²SCAN+rVV10 the cycles don't settle, but swing, and their mean is given. Such swings need the model's uniform layer, and may not be real.", "rev-vdW-DF2": 375.0, "r²SCAN+rVV10": 375.0, "optB88-vdW": 375.0, "RPBE": 375.0}, {"member": "H2", "note": "With shared crowding, 175 K. At 275 °C rev-vdW-DF2 favours solid RuO2 after RuO4, by 0.18 eV an atom. The model keeps such atoms on top, for another dose to remove, so a real film may be less pure, or that solid. RuO3 leaves as fast as its vapour pressure in the model allows at 425 to 650 °C in rev-vdW-DF2; 625 to 650 °C in r²SCAN+rVV10; 450 to 650 °C in optB88-vdW. That rate is an upper bound, and the pressure can be several powers of ten off, so any etching, onset or end of growth there is unsure.", "rev-vdW-DF2": 275.0, "r²SCAN+rVV10": 325.0, "optB88-vdW": 250.0, "RPBE": 250.0}, {"member": "HCHO", "note": "With shared crowding, 0 K. At 250 °C rev-vdW-DF2 favours solid RuO2 after RuO4, by 0.17 eV an atom. The model keeps such atoms on top, for another dose to remove, so a real film may be less pure, or that solid. RuO3 leaves as fast as its vapour pressure in the model allows at 425 to 650 °C in rev-vdW-DF2; 625 to 650 °C in r²SCAN+rVV10; 450 to 650 °C in optB88-vdW. That rate is an upper bound, and the pressure can be several powers of ten off, so any etching, onset or end of growth there is unsure. Up to 400 °C the film is etched as RuO3 in only some functionals (375 to 400 °C in RPBE), so that may be their error. At 375 °C that gas's vapour pressure is about 1e-7 Pa in rev-vdW-DF2, 1e-12 Pa in r²SCAN+rVV10, 1e-7 Pa in optB88-vdW and 1e4 Pa in RPBE.", "rev-vdW-DF2": 325.0, "r²SCAN+rVV10": 275.0, "optB88-vdW": 300.0, "RPBE": 0.0}, {"member": "HCOOH", "note": "With shared crowding, 175 K. At 325 °C rev-vdW-DF2 favours solid RuO2 after RuO4, by 0.19 eV an atom. The model keeps such atoms on top, for another dose to remove, so a real film may be less pure, or that solid. RuO3 leaves as fast as its vapour pressure in the model allows at 425 to 650 °C in rev-vdW-DF2; 625 to 650 °C in r²SCAN+rVV10; 450 to 650 °C in optB88-vdW. That rate is an upper bound, and the pressure can be several powers of ten off, so any etching, onset or end of growth there is unsure. Up to 400 °C the film is etched as RuO3 in only some functionals (375 to 400 °C in RPBE), so that may be their error. At 375 °C that gas's vapour pressure is about 1e-7 Pa in rev-vdW-DF2, 1e-12 Pa in r²SCAN+rVV10, 1e-7 Pa in optB88-vdW and 1e4 Pa in RPBE.", "rev-vdW-DF2": 200.0, "r²SCAN+rVV10": 25.0, "optB88-vdW": 250.0, "RPBE": 0.0}, {"member": "HI and then H2", "note": "With shared crowding, 250 K. At 275 °C rev-vdW-DF2 favours solid RuO2 after RuO4, by 0.18 eV an atom. The model keeps such atoms on top, for another dose to remove, so a real film may be less pure, or that solid. RuO3 leaves as fast as its vapour pressure in the model allows at 425 to 650 °C in rev-vdW-DF2; 625 to 650 °C in r²SCAN+rVV10; 450 to 650 °C in optB88-vdW. That rate is an upper bound, and the pressure can be several powers of ten off, so any etching, onset or end of growth there is unsure.", "rev-vdW-DF2": 300.0, "r²SCAN+rVV10": 325.0, "optB88-vdW": 300.0, "RPBE": 275.0}, {"member": "N2H4", "note": "With shared crowding, 100 K. At 275 °C rev-vdW-DF2 favours solid RuO2 after RuO4, by 0.18 eV an atom. The model keeps such atoms on top, for another dose to remove, so a real film may be less pure, or that solid. RuO3 leaves as fast as its vapour pressure in the model allows at 425 to 650 °C in rev-vdW-DF2; 625 to 650 °C in r²SCAN+rVV10; 450 to 650 °C in optB88-vdW. That rate is an upper bound, and the pressure can be several powers of ten off, so any etching, onset or end of growth there is unsure. Up to 400 °C the film is etched as RuO3 in only some functionals (375 to 400 °C in RPBE), so that may be their error. At 375 °C that gas's vapour pressure is about 1e-7 Pa in rev-vdW-DF2, 1e-12 Pa in r²SCAN+rVV10, 1e-7 Pa in optB88-vdW and 1e4 Pa in RPBE.", "rev-vdW-DF2": 275.0, "r²SCAN+rVV10": 225.0, "optB88-vdW": 225.0, "RPBE": 0.0}, {"member": "NH3", "note": "With shared crowding, 0 K. At 375 °C rev-vdW-DF2 favours solid RuO2 after RuO4, by 0.19 eV an atom. The model keeps such atoms on top, for another dose to remove, so a real film may be less pure, or that solid. RuO3 leaves as fast as its vapour pressure in the model allows at 425 to 650 °C in rev-vdW-DF2; 625 to 650 °C in r²SCAN+rVV10; 450 to 650 °C in optB88-vdW. That rate is an upper bound, and the pressure can be several powers of ten off, so any etching, onset or end of growth there is unsure. Up to 400 °C the film is etched as RuO3 in only some functionals (375 to 400 °C in RPBE), so that may be their error. At 375 °C that gas's vapour pressure is about 1e-7 Pa in rev-vdW-DF2, 1e-12 Pa in r²SCAN+rVV10, 1e-7 Pa in optB88-vdW and 1e4 Pa in RPBE.", "rev-vdW-DF2": 75.0, "r²SCAN+rVV10": 0.0, "optB88-vdW": 25.0, "RPBE": 0.0}, {"member": "NH3 and then H2", "note": "With shared crowding, 175 K. At 275 °C rev-vdW-DF2 favours solid RuO2 after RuO4, by 0.18 eV an atom; and RuO2 after NH3, by 0.03 eV an atom. The model keeps such atoms on top, for another dose to remove, so a real film may be less pure, or that solid. RuO3 leaves as fast as its vapour pressure in the model allows at 425 to 650 °C in rev-vdW-DF2; 625 to 650 °C in r²SCAN+rVV10; 450 to 650 °C in optB88-vdW. That rate is an upper bound, and the pressure can be several powers of ten off, so any etching, onset or end of growth there is unsure.", "rev-vdW-DF2": 275.0, "r²SCAN+rVV10": 325.0, "optB88-vdW": 250.0, "RPBE": 225.0}, {"member": "Si2H6", "note": "RuO3 or SiO leaves as fast as its vapour pressure in the model allows at 425 to 650 °C in rev-vdW-DF2; 625 to 650 °C in r²SCAN+rVV10; 450 to 650 °C in optB88-vdW; 425 to 550 °C in RPBE. That rate is an upper bound, and the pressure can be several powers of ten off, so any etching, onset or end of growth there is unsure. Up to 400 °C the film is etched as RuO3 in only some functionals (375 to 400 °C in RPBE), so that may be their error. At 375 °C that gas's vapour pressure is about 1e-7 Pa in rev-vdW-DF2, 1e-12 Pa in r²SCAN+rVV10, 1e-7 Pa in optB88-vdW and 1e4 Pa in RPBE.", "rev-vdW-DF2": 0.0, "r²SCAN+rVV10": 0.0, "optB88-vdW": 0.0, "RPBE": 0.0}, {"member": "SiH(CH3)3", "note": "RuO3 or SiO leaves as fast as its vapour pressure in the model allows at 425 to 650 °C in rev-vdW-DF2; 625 to 650 °C in r²SCAN+rVV10; 450 to 650 °C in optB88-vdW; 425 to 550 °C in RPBE. That rate is an upper bound, and the pressure can be several powers of ten off, so any etching, onset or end of growth there is unsure. Up to 400 °C the film is etched as RuO3 in only some functionals (375 to 400 °C in RPBE), so that may be their error. At 375 °C that gas's vapour pressure is about 1e-7 Pa in rev-vdW-DF2, 1e-12 Pa in r²SCAN+rVV10, 1e-7 Pa in optB88-vdW and 1e4 Pa in RPBE.", "rev-vdW-DF2": 0.0, "r²SCAN+rVV10": 0.0, "optB88-vdW": 0.0, "RPBE": 0.0}, {"member": "SiH4", "note": "RuO3 or SiO leaves as fast as its vapour pressure in the model allows at 425 to 650 °C in rev-vdW-DF2; 625 to 650 °C in r²SCAN+rVV10; 450 to 650 °C in optB88-vdW; 425 to 550 °C in RPBE. That rate is an upper bound, and the pressure can be several powers of ten off, so any etching, onset or end of growth there is unsure. Up to 400 °C the film is etched as RuO3 in only some functionals (375 to 400 °C in RPBE), so that may be their error. At 375 °C that gas's vapour pressure is about 1e-7 Pa in rev-vdW-DF2, 1e-12 Pa in r²SCAN+rVV10, 1e-7 Pa in optB88-vdW and 1e4 Pa in RPBE.", "rev-vdW-DF2": 0.0, "r²SCAN+rVV10": 0.0, "optB88-vdW": 0.0, "RPBE": 0.0}, {"member": "chd", "note": "RuO3 leaves as fast as its vapour pressure in the model allows at 425 to 600 °C in rev-vdW-DF2; 625 °C in r²SCAN+rVV10; 450 to 650 °C in optB88-vdW. That rate is an upper bound, and the pressure can be several powers of ten off, so any etching, onset or end of growth there is unsure. Growth counts as self-limited at 625 °C in r²SCAN+rVV10, though it's unlimited at a lower temperature. Only thresholds tell the two apart, so it may still rise in step with the dose. Up to 400 °C the film is etched as RuO3 in only some functionals (375 to 400 °C in RPBE), so that may be their error. At 375 °C that gas's vapour pressure is about 1e-7 Pa in rev-vdW-DF2, 1e-12 Pa in r²SCAN+rVV10, 1e-7 Pa in optB88-vdW and 1e4 Pa in RPBE.", "rev-vdW-DF2": 0.0, "r²SCAN+rVV10": 0.0, "optB88-vdW": 0.0, "RPBE": 0.0}], "agreement": {"margin": 25.0, "all methods but RPBE": {"on_each_member's_sign": {"agree": 7, "disagree": 0, "too_close_to_tell": 11}, "on_each_pair's_order": {"agree": 80, "disagree": 3, "too_close_to_tell": 70}}, "all methods": {"on_each_member's_sign": {"agree": 5, "disagree": 0, "too_close_to_tell": 13}, "on_each_pair's_order": {"agree": 58, "disagree": 3, "too_close_to_tell": 92}}, "r²SCAN+rVV10 against rev-vdW-DF2": {"on_each_member's_sign": {"agree": 7, "disagree": 0, "too_close_to_tell": 11}, "on_each_pair's_order": {"agree": 84, "disagree": 3, "too_close_to_tell": 66}, "mean_difference": -9.72, "mean_absolute_difference_as_percent_of_the_mean_size": 22.1, "mean_absolute_difference_in_changes_between_members_as_percent_of_their_mean_size": 31.8}, "optB88-vdW against rev-vdW-DF2": {"on_each_member's_sign": {"agree": 8, "disagree": 0, "too_close_to_tell": 10}, "on_each_pair's_order": {"agree": 93, "disagree": 0, "too_close_to_tell": 60}, "mean_difference": -8.33, "mean_absolute_difference_as_percent_of_the_mean_size": 10.5, "mean_absolute_difference_in_changes_between_members_as_percent_of_their_mean_size": 14.0}, "RPBE against rev-vdW-DF2": {"on_each_member's_sign": {"agree": 5, "disagree": 0, "too_close_to_tell": 13}, "on_each_pair's_order": {"agree": 61, "disagree": 3, "too_close_to_tell": 89}, "mean_difference": -56.9, "mean_absolute_difference_as_percent_of_the_mean_size": 43.2, "mean_absolute_difference_in_changes_between_members_as_percent_of_their_mean_size": 57.2}}}]}